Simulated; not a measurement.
{"title": "Diffusion of Cu through Nb₂N, as an interstitial", "series": ["Cu in conducting nitrides, between the sites", "Guests in Nb₂N, between the sites"], "method": "Plane-wave PAW DFT in our DFT code, in a neutral periodic cell of the ideal crystal, of fixed size, at 0 K, with no zero-point energy or spin–orbit coupling. The learned potential PET-OMat-S 1.0 proposed starting structures, and gives none of the values. r²SCAN relaxed them with quicker settings: a 2×2×2 k-mesh, a smearing of 0.2 eV, coarser grids, larger cores for a host's late metals, and plane waves that fade out around 390 eV. r²SCAN's energies are single points at those structures, on a 6×6×6 mesh (interpolated from a coarser one) with that cutoff at 510 eV and a search for lower electronic and magnetic states, and are extrapolated from a smearing of 0.1 eV to none. PBEsol, RPBE and optB86b-vdW gave single points on the coarse mesh, with spin only where r²SCAN has moments and with those structures stretched to each one's own lattice, and take r²SCAN's correction for the mesh. HSE06 did likewise at r²SCAN's lattice, for r²SCAN's lowest form and highest saddle alone, though a hybrid on so coarse a mesh is unreliable in a conductor.", "search": "The potential found 12 forms and tried 44 paths between them. r²SCAN then made 19 relaxations, screened the saddles that could matter by single points, and made 6 climbing-image elastic bands, from bent starts. No saddle's vibrations were calculated. The search lets the guest push out a host atom that stays near, but adds no other defect to the ideal crystal. This is diffusion through the perfect lattice, while in a real film grain boundaries are often much faster.", "definitions": "The migration barrier is the highest saddle of the lowest path found on which the guest can travel without end, over the defect's lowest form. The highest saddle over the guest's own element is the solution energy plus the barrier. The guest comes from face-centred cubic Cu. A relaxation volume is by how much the defect would swell the crystal at a fixed shape (which the bulk modulus also assumes), and directions are on the conventional cell's three axes.", "known_errors": "Interstitials' barriers in compounds haven't been checked against measurements. In tests, a final mesh 1.6 times as dense moved 9 barriers by 0.01 eV on average (0.4% of their size, and 0.03 eV at most), and 21 vacancies' formation energies by 0.03 eV on average (1.4% of their size, and 0.13 eV at most). Cells of twice the size moved 14 barriers by 0.09 eV on average (3.0% of their size, and 0.39 eV at most), and 12 vacancies' formation energies by 0.07 eV on average (2.3% of their size, and 0.29 eV at most). VASP in our DFT code's place moved 7 barriers by 0.01 eV on average (0.3% of their size, and 0.02 eV at most), and 4 vacancies' formation energies by 0.01 eV on average (0.3% of their size, and 0.02 eV at most). The search can miss a lower path or form. Of 53 routes that a test searched again, twice as hard and with other potentials, 4 ended with a saddle or a resting form over 0.1 eV lower, and 2 with one that much higher, by up to 23% of the barrier. ", "host": {"name": "Nb₂N", "structure": "ε-Fe₂N type, a hexagonal metal with half its octahedral holes filled", "space_group": "P-31m (162)", "r²SCAN lattice constants, Å": [5.304, 5.304, 4.977], "r²SCAN bulk modulus, GPa": 270, "supercell": "108 sites, at least 11.72 Å from their images", "formation energy, eV per atom": {"r²SCAN": -1.05, "PBEsol": -1.07, "RPBE": -0.81, "optB86b-vdW": -1.05}, "r²SCAN mean Bader charges, e": {"Nb": 0.89, "N": -1.78}, "r²SCAN chemical potentials, in eV from the pure elements'": {"Nb-rich": {"Nb": 0.0, "N": -3.15}, "N-rich": {"Nb": -1.58, "N": 0.0}}}, "values": {"migration barrier, eV": {"r²SCAN": 1.44, "PBEsol": 1.4, "RPBE": 1.3, "optB86b-vdW": 1.38, "HSE06": 1.34}, "solution energy, eV": {"r²SCAN": 4.05, "PBEsol": 4.1, "RPBE": 4.14, "optB86b-vdW": 3.95}, "highest saddle over the guest's own element, eV": {"r²SCAN": 5.49, "PBEsol": 5.49, "RPBE": 5.44, "optB86b-vdW": 5.33}, "directions": "That barrier is for travel within the (0 0 1) plane or any equivalent.", "migration barrier in all three dimensions (an upper bound), eV": {"r²SCAN": 2.75, "PBEsol": 2.84, "RPBE": 2.6, "optB86b-vdW": 2.82}, "agreement": "r²SCAN, PBEsol, RPBE and optB86b-vdW put the migration barrier from 1.30 to 1.44 eV, a spread of 10% of r²SCAN's value."}, "rates": {"about": "Each is log₁₀ of a rate in s⁻¹, as ν exp(−E/kT) with that functional's energy. ν is 3.1 THz, the frequency in a sine-shaped well of the limiting hop's r²SCAN height, length and mass. That leaves out the entropy and the number of equivalent hops, which can add two or more decades, and an error of 0.1 eV is 0.75 decades at 400 °C.", "one interstitial's passages over the highest saddle": {"100 °C": {"r²SCAN": -7.0, "PBEsol": -6.4, "RPBE": -5.1, "optB86b-vdW": -6.1}, "400 °C": {"r²SCAN": 1.7, "PBEsol": 2.0, "RPBE": 2.7, "optB86b-vdW": 2.2}, "800 °C": {"r²SCAN": 5.7, "PBEsol": 5.9, "RPBE": 6.4, "optB86b-vdW": 6.0}}}, "the lowest form, in r²SCAN": {"form": "The guest lies off the sites, 2.17 Å from the nearest.", "guest's nearest atoms' distances, Å": {"Nb": [2.36, 2.36, 2.36, 2.36, 2.36, 2.36], "N": [2.57, 2.57, 3.07, 3.07, 3.07, 3.07, 3.07, 3.07]}, "guest's Bader charge, e": -0.84, "guest's Bader volume, Å³": 12.6, "guest's moment, μB": 0.0, "relaxation volume, Å³": 10.9, "atoms around the guest (x y z from it, Å)": "Nb 0.96 -1.65 1.39; Nb -1.91 0.00 1.39; Nb 0.95 1.65 1.39; Nb -0.95 -1.65 -1.39; Nb -0.95 1.65 -1.39; Nb 1.91 0.00 -1.39; N 0.00 0.00 2.57; N 0.00 0.00 -2.57; N 0.00 -3.07 0.00; N -2.66 -1.53 0.00; N 2.66 -1.53 0.00; N -2.66 1.53 0.00; N 0.00 3.07 0.00; N 2.66 1.53 0.00"}, "the highest saddle, in r²SCAN": {"on a hop in which": "the guest moves 3.06 Å", "guest's nearest atoms' distances, Å": {"Nb": [2.17, 2.17, 2.61, 2.61, 2.62, 2.62], "N": [2.72, 2.72]}, "guest's Bader charge, e": -0.8, "guest's Bader volume, Å³": 13.5, "guest's moment, μB": 0.0, "relaxation volume, Å³": 12.9, "atoms around the guest (x y z from it, Å)": "Nb -0.65 1.13 -1.73; Nb 0.65 -1.13 1.73; Nb 2.17 -0.77 -1.24; Nb -0.42 -2.26 -1.24; Nb -2.17 0.77 1.24; Nb 0.42 2.27 1.24; N 1.36 -2.36 0.02; N -1.36 2.36 -0.01; N 1.32 0.80 -2.57; N -1.35 -0.74 -2.57; N 1.35 0.75 2.57; N -1.32 -0.80 2.57; Nb 2.18 2.28 -1.26; Nb -3.07 -0.75 -1.26; Nb 3.07 0.75 1.26; Nb -2.18 -2.28 1.26"}, "path": {"about": "Energies here are r²SCAN's with the quicker settings, over form A, which is the lowest with the final ones. These hops can be repeated without end, and each round advances the guest by 2.65 Å along [0 1 0] on average.", "forms": {"A": {"energy, eV": 0.0, "form": "The guest lies off the sites, 2.17 Å from the nearest."}, "B": {"energy, eV": 0.29, "form": "The guest lies off the sites, 2.16 Å from the nearest."}}, "hops": [{"from": "B", "to": "B", "in which": "the guest moves 3.06 Å", "top, eV": 1.45}]}, "run_times": ["r²SCAN relaxation of the perfect supercell, in our DFT code (108 atoms): 61 s on 16 vCPUs (AMD EPYC).", "r²SCAN single points at the full cutoff, on the fine mesh with a search for lower electronic states, and on the coarse mesh, in our DFT code, 4 runs (108 to 109 atoms): 679 to 948 s each on 16 vCPUs (AMD EPYC).", "single points in PBEsol, RPBE, optB86b-vdW, in our DFT code, 2 runs (108 to 109 atoms): 146 to 572 s each on 8 vCPUs (AMD EPYC).", "relaxations of a reference crystal or molecule in each functional, in our DFT code, 8 runs (1 to 9 atoms): 6 to 87 s each on 8 vCPUs (AMD EPYC).", "a search for forms and paths with the learned potential PET-OMat-S 1.0, which only proposes structures (109 atoms): 678 s on 8 vCPUs (Intel Xeon).", "a stretch of the search for the lowest path, which is many r²SCAN relaxations and elastic bands, in our DFT code, 2 runs (109 atoms): 360 to 2,959 s each on 16 vCPUs (AMD EPYC).", "single points in HSE06, in our DFT code (109 atoms): 50 s on one H200."]}